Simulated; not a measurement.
{"material": "R-3m Bi₄Se₃(0001) on R-3 MgPdF₆(0001)", "family": "metals on semiconductors and insulators", "design": {"substrate": "MgPdF6", "film": "Bi4Se3", "fit": 1}, "method": "One abrupt interface between two stoichiometric slabs in vacuum, at 0 K, with the film strained to the substrate. Indices are on the axes of each space group's standard setting. Each crystal was relaxed beforehand in r²SCAN+rVV10 in VASP. The learned potential PET-MAD ranked its faces and endings, and with D3 chose the arrangement, and but for magnetic metals and some other magnets set the film's thinning and inner displacements and each slab's far face, which DFT holds as they are. r²SCAN+rVV10 in our DFT code (PAW, 480 eV, dipole correction) relaxed up to 6 Å on each side of the interface, and the same atoms of each slab alone, for up to three pairs of endings. The values are those of the pair with the highest work of separation less the cost of its two cuts, which is the potential's less what the bare slabs gain in DFT. Band edges are those of the unstrained bulk crystals in HSE06, plus any spin–orbit shift from r²SCAN in VASP, lined up by the atoms' potentials in each slab's middle, and followed to the interface along any field there.", "check_against_measurements": {"summary": "The barriers were compared with published measurements on 249 pairs, whatever face was measured and with a pair's two barriers related by its measured gap, and were 0.45 eV off for electrons and 0.53 for holes (root mean square), with the largest misses on wide gaps. Their differences between two substrates under one metal beat predicting none, though for electrons only narrowly without the gaps of over 5 eV, but those between two metals on one substrate didn't: they were 0.44 eV off against 0.38, though 70% of those measured at 0.2 eV or more had the right sign. The works were compared with those of 62 pairs, mostly from liquid drops on ceramics or glass and then raised by 28% (the median by which the solid metals' calculated surface energies exceed their liquids' measured surface tensions), and were 0.76 J/m² too high on average, most of all on nitrides, SiC and diamond, and their differences were worse than predicting none (1.04 against 0.54 J/m²). The dipole is unchecked. Where two metals' barriers were calculated to differ by 0.65 eV or more, the measured difference was typically a third of that, so a ranking of metals is the calculation's, and may not hold in real contacts. The 25 electron barriers that were calculated at 0.6 eV or less, with 1.5 eV or more for holes, were 0.5 eV too low on average. About a fifth of the library was added after this comparison: most of its magnets, ordered alloys and semimetals, every crystal of over 24 atoms, and those with Pr, Nd or a noble gas. Eleven electron barriers with those metals, seven of them Cr's, were then 0.77 eV off, or 0.43 without Cr on BN, which was 2.2 eV too low. Three more were stopped unfinished.", "properties": {"electron barrier": {"bar": "missed, with an error in a change of substrate of 0.63 eV, against a bar of 0.40 and 1.31 for predicting no change", "least_change_taken_as_resolved": "0.65 eV"}, "hole barrier": {"bar": "missed, with an error in a change of substrate of 0.80 eV, against a bar of 0.40 and 1.71 for predicting no change", "least_change_taken_as_resolved": "0.8 eV"}}, "failed": {"a barrier's change between two metals on one substrate": "an error of 0.44 eV, against a bar of 0.40 and 0.38 for predicting no change", "work of separation": "an error in a change of 1.04 J/m², against a bar of 0.45 and 0.54 for predicting no change"}}, "known_limit": "Against measurements of liquid metals on crystals with a gap, this method's works of separation did worse than predicting no change. They are those of ideal, clean faces, and can be many times the measured ones, above all on diamond, SiC and nitrides. Our DFT code often warns that a k-mesh, which is shifted off Γ, lacks the crystal's symmetry. For 107 bulk crystals with that warning, the HSE06 gaps were within 0.1 eV of VASP's. Its effect on the slabs is untested.", "warnings": ["Nothing tests how far the two crystals would react in time, or whether this interface could be grown. Other faces, endings or oxygen contents can give very different values."], "caution": "Some of these results are doubtful; see the notes after them.", "substrate": {"formula": "MgPdF6", "space_group": "R-3", "lattice_lengths_A": [4.859, 4.859, 13.521], "face": "(0001)", "cells_in_the_ending": 2, "outer_planes_before_relaxing": "Mg, F₆ at 1.1 Å, Pd₂ at 2.3 Å", "on_the_relaxed_bare_face": "each element's outermost atom lies at a depth of 0.0 Å for F, 1.0 Å for Mg and 1.2 Å for Pd", "hse06_gap_eV": 4.24, "r2scan_rvv10_gap_without_spin_orbit_coupling_eV": 2.47, "spin_orbit_coupling_included": true, "bare_ionisation_energy_eV": 11.91, "bare_electron_affinity_eV": 7.68}, "film": {"formula": "Bi4Se3", "space_group": "R-3m", "lattice_lengths_A": [4.275, 4.275, 40.73], "face": "(0001)", "cells_in_the_ending": 1, "outer_planes_before_relaxing": "Se, Bi at 1.5 Å", "on_the_relaxed_bare_face": "each element's outermost atom lies at a depth of 0.0 Å for Se and 1.5 Å for Bi", "note": "The lattice lengths are the unstrained crystal's, and the bare levels the strained film's.", "bare_work_function_eV": 4.83}, "fit": "8 cells of Bi₄Se₃(0001) on 6 of MgPdF₆(0001), with [1-210] along [1-100], in 122.7 Å² and 248 atoms; the film is strained by −1.6% and −1.6% in the plane and +2.9% along its normal", "values": {"electron_barrier_eV": 0.53, "hole_barrier_eV": 3.71, "work_of_separation_J_per_m2": 0.49, "shortest_distance_across_A": 2.74, "interface_dipole_eV": -3.38}, "standard_errors": {}, "definitions": {"electron_barrier_eV": "The substrate's conduction edge less the Fermi level.", "hole_barrier_eV": "The Fermi level less the substrate's valence edge.", "work_of_separation_J_per_m2": "The energy to part the interface into two relaxed slabs, with the film still strained.", "shortest_distance_across_A": "The shortest distance between an atom of the substrate and one of the film.", "interface_dipole_eV": "How far joining raises the film's levels against the substrate's, from where a common vacuum level puts them."}, "search": ["the learned potential PET-MAD, with D3's dispersion, relaxed 32 placings of 2 pairs of endings, and has a work of separation of 0.68 J/m² for this one", "MgPdF₆(0001) is made neutral by a partly filled outer plane, and ends, before relaxing and in 2 cells of its face, in Mg, F₆ at 1.1 Å, Pd₂ at 2.3 Å", "Bi₄Se₃ ends, before relaxing and in one cell of its face, in Se, Bi at 1.5 Å"], "other_endings": [], "bonding": "shortest distance across 2.74 Å (Se–F, the film's atom first); contacts within 1.17 times their covalent radii and 0.7 Å of both atoms' shortest: none", "structure": {"cell_A": [[-7.288, -4.208, 0.0], [7.288, -12.624, 0.0], [0.0, 0.0, 43.2]], "symbols": "Mg F F F F F F Pd Pd F F F F F F Mg Mg F F F F F F Pd Pd F F F F F F Mg Mg F F F F F F Pd Pd F F F F F F Mg Mg F F F F F F Pd Pd F F F F F F Mg Mg F F F F F F Pd Pd F F F F F F Mg Mg F F F F F F Pd Pd F F F F F F Mg Mg F F F F F F Pd Pd F F F F F F Mg Mg F F F F F F Pd Pd F F F F F F Mg Mg F F F F F F Pd Pd F F F F F F Mg Mg F F F F F F Pd Pd F F F F F F Mg Mg F F F F F F Pd Pd F F F F F F Mg Mg F F F F F F Pd Pd F F F F F F Mg Bi Bi Se Bi Se Bi Se Bi Bi Se Bi Se Bi Se Bi Bi Se Bi Se Bi Se Bi Bi Se Bi Se Bi Se Bi Bi Se Bi Se Bi Se Bi Bi Se Bi Se Bi Se Bi Bi Se Bi Se Bi Se Bi Bi Se Bi Se Bi Se", "substrate_atoms": 192, "positions_from_the_learned_potential_A": [[0.04, -11.19, 7.71], [0.88, -6.87, 6.78], [0.99, -9.84, 6.75], [3.28, -8.43, 6.84], [-1.68, -11.18, 6.79], [3.22, -5.7, 6.8], [-1.83, -8.54, 6.73], [2.56, -9.77, 7.86], [-2.57, -9.9, 7.86], [1.61, -8.51, 9.04], [1.63, -5.57, 9.05], [-0.81, -7.05, 8.92], [-3.26, -8.4, 8.93], [-0.84, -9.85, 8.93], [-3.23, -11.21, 9.07], [0.04, -8.41, 10.18], [4.83, -8.42, 10.22], [3.25, -8.34, 11.32], [0.87, -7.06, 11.32], [3.17, -5.64, 11.32], [-1.61, -8.34, 11.32], [-1.56, -11.27, 11.32], [0.74, -9.85, 11.32], [2.43, -7.01, 12.43], [0.0, -11.22, 12.43], [1.61, -5.69, 13.55], [3.99, -6.96, 13.55], [1.69, -8.39, 13.55], [-0.82, -9.9, 13.55], [-0.87, -6.96, 13.55], [-3.17, -8.39, 13.55], [2.43, -9.82, 14.69], [-2.43, -9.82, 14.69], [-4.04, -9.74, 15.82], [3.3, -8.46, 15.82], [-1.69, -11.25, 15.82], [0.82, -9.74, 15.82], [-1.56, -8.46, 15.82], [0.74, -7.04, 15.82], [-2.43, -12.62, 16.94], [0.0, -8.42, 16.94], [-3.21, -11.27, 18.05], [-3.3, -8.41, 18.07], [1.66, -5.57, 18.07], [-0.82, -7.11, 18.12], [1.54, -8.39, 18.1], [-0.74, -9.77, 18.1], [2.48, -7.01, 19.11], [-0.06, -11.25, 19.14], [-1.61, -11.15, 20.32], [3.19, -5.67, 20.35], [-1.66, -8.39, 20.43], [0.85, -7.03, 20.44], [0.88, -9.81, 20.43], [3.22, -8.41, 20.36], [-2.56, -9.88, 21.49], [2.56, -9.74, 21.55], [-3.28, -8.61, 22.68], [-0.95, -9.8, 22.58], [4.02, -7.01, 22.58], [1.62, -8.47, 22.63], [1.61, -5.54, 22.64], [-0.63, -6.94, 22.61], [-0.04, -8.45, 21.54], [-2.39, -6.98, 7.71], [-1.55, -2.66, 6.78], [-1.44, -5.64, 6.75], [0.85, -4.22, 6.84], [-4.11, -6.98, 6.79], [0.79, -1.5, 6.8], [-4.26, -4.33, 6.73], [0.13, -5.56, 7.86], [-4.99, -5.69, 7.86], [-0.82, -4.3, 9.04], [-0.8, -1.36, 9.05], [-3.24, -2.84, 8.92], [-5.69, -4.19, 8.93], [-3.27, -5.65, 8.93], [-5.66, -7.0, 9.07], [-2.39, -4.2, 10.18], [2.4, -4.22, 10.22], [0.82, -4.13, 11.32], [-1.56, -2.85, 11.32], [0.74, -1.43, 11.32], [-4.04, -4.13, 11.32], [-3.99, -7.06, 11.32], [-1.69, -5.64, 11.32], [0.0, -2.81, 12.43], [-2.43, -7.01, 12.43], [-0.82, -1.48, 13.55], [1.56, -2.76, 13.55], [-0.74, -4.18, 13.55], [-3.25, -5.69, 13.55], [-3.3, -2.76, 13.55], [-5.59, -4.18, 13.55], [0.0, -5.61, 14.69], [-4.86, -5.61, 14.69], [-6.47, -5.53, 15.82], [0.87, -4.26, 15.82], [-4.12, -7.04, 15.82], [-1.61, -5.53, 15.82], [-3.99, -4.26, 15.82], [-1.69, -2.84, 15.82], [-4.86, -8.42, 16.94], [-2.43, -4.21, 16.94], [-5.62, -7.06, 18.06], [-5.74, -4.21, 18.08], [-0.75, -1.37, 18.08], [-3.25, -2.9, 18.12], [-0.88, -4.17, 18.1], [-3.18, -5.55, 18.1], [0.07, -2.79, 19.13], [-2.5, -7.03, 19.16], [-4.02, -6.9, 20.41], [0.79, -1.5, 20.45], [-4.11, -4.19, 20.48], [-1.57, -2.83, 20.39], [-1.56, -5.59, 20.43], [0.83, -4.2, 20.35], [-4.97, -5.66, 21.61], [0.14, -5.54, 21.51], [-5.71, -4.38, 22.79], [-3.35, -5.52, 22.68], [-5.63, -6.99, 22.75], [-0.78, -4.23, 22.57], [-0.84, -1.31, 22.63], [-3.03, -2.7, 22.58], [-2.47, -4.23, 21.54], [2.47, -15.4, 7.71], [3.31, -11.08, 6.78], [3.41, -14.05, 6.75], [5.71, -12.64, 6.84], [0.75, -15.39, 6.79], [5.65, -9.91, 6.8], [0.6, -12.75, 6.73], [-2.3, -1.35, 7.86], [-0.14, -14.1, 7.86], [4.04, -12.72, 9.04], [4.06, -9.78, 9.05], [1.62, -11.26, 8.92], [-0.83, -12.61, 8.93], [1.59, -14.06, 8.93], [-0.8, -15.42, 9.07], [2.47, -12.62, 10.18], [7.26, -12.63, 10.22], [5.68, -12.54, 11.32], [3.3, -11.27, 11.32], [5.59, -9.85, 11.32], [0.82, -12.54, 11.32], [0.87, -15.48, 11.32], [3.17, -14.06, 11.32], [4.86, -11.22, 12.43], [2.43, -15.43, 12.43], [4.04, -9.9, 13.55], [6.42, -11.17, 13.55], [4.12, -12.59, 13.55], [1.61, -14.11, 13.55], [1.56, -11.17, 13.55], [-0.74, -12.59, 13.55], [4.86, -14.03, 14.69], [0.0, -14.03, 14.69], [-1.61, -13.95, 15.82], [5.73, -12.67, 15.82], [0.74, -15.46, 15.82], [3.25, -13.95, 15.82], [0.87, -12.67, 15.82], [3.17, -11.25, 15.82], [0.0, -16.83, 16.94], [2.43, -12.62, 16.94], [-0.77, -15.47, 18.05], [-0.87, -12.63, 18.07], [4.09, -9.77, 18.08], [1.62, -11.31, 18.12], [3.97, -12.57, 18.1], [1.68, -13.97, 18.1], [4.92, -11.19, 19.11], [2.36, -15.45, 19.16], [0.82, -15.35, 20.38], [5.63, -9.88, 20.41], [0.76, -12.6, 20.46], [3.28, -11.21, 20.44], [3.29, -14.0, 20.38], [5.7, -12.59, 20.29], [-0.12, -14.08, 21.55], [5.01, -13.94, 21.45], [-0.86, -12.77, 22.69], [1.51, -13.98, 22.61], [6.46, -11.2, 22.65], [4.09, -12.66, 22.53], [4.0, -9.73, 22.72], [1.82, -11.15, 22.65], [2.4, -12.65, 21.53], [0.03, -1.38, 36.47], [-2.41, -5.58, 34.69], [-4.84, -5.57, 31.98], [0.02, -1.36, 30.45], [1.23, -16.09, 28.65], [-4.85, -5.6, 26.62], [0.05, -1.38, 25.12], [-3.62, -7.69, 36.47], [1.24, -7.69, 34.69], [-1.19, -7.67, 31.98], [-3.62, -7.67, 30.45], [-2.4, -5.58, 28.65], [-1.22, -7.67, 26.65], [-3.62, -7.65, 25.12], [-3.62, -3.48, 36.47], [1.24, -3.48, 34.69], [-1.19, -3.47, 31.98], [-3.62, -3.47, 30.45], [4.88, -13.99, 28.66], [-1.2, -3.42, 26.65], [-3.65, -3.48, 25.21], [0.03, -5.58, 36.47], [-2.41, -9.79, 34.69], [2.45, -5.57, 31.98], [0.02, -5.57, 30.45], [1.24, -3.48, 28.65], [2.49, -5.56, 26.61], [0.02, -5.55, 25.25], [3.67, -7.69, 36.47], [1.24, -11.9, 34.69], [-1.19, -11.88, 31.98], [3.66, -7.67, 30.45], [-2.41, -9.78, 28.65], [-1.21, -11.9, 26.63], [3.66, -7.7, 25.13], [0.03, -14.0, 36.47], [4.88, -14.0, 34.69], [2.45, -13.99, 31.98], [0.02, -13.99, 30.45], [1.23, -11.89, 28.65], [2.43, -13.98, 26.67], [0.02, -14.0, 25.2], [0.03, -9.79, 36.47], [4.88, -9.79, 34.69], [2.45, -9.78, 31.98], [0.02, -9.78, 30.45], [1.24, -7.66, 28.65], [2.47, -9.74, 26.67], [0.06, -9.77, 25.22], [3.67, -11.9, 36.47], [1.24, -16.1, 34.69], [6.09, -11.88, 31.98], [3.66, -11.88, 30.45], [4.9, -9.78, 28.65], [6.12, -11.91, 26.62], [3.65, -11.85, 25.21]], "relaxed_positions_A": [[0.04, -11.19, 7.71], [0.88, -6.87, 6.78], [0.99, -9.84, 6.75], [3.28, -8.43, 6.84], [-1.68, -11.18, 6.79], [3.22, -5.7, 6.8], [-1.83, -8.54, 6.73], [2.56, -9.77, 7.86], [-2.57, -9.9, 7.86], [1.61, -8.51, 9.04], [1.63, -5.57, 9.05], [-0.81, -7.05, 8.92], [-3.26, -8.4, 8.93], [-0.84, -9.85, 8.93], [-3.23, -11.21, 9.07], [0.04, -8.41, 10.18], [4.83, -8.42, 10.22], [3.25, -8.34, 11.32], [0.87, -7.06, 11.32], [3.17, -5.64, 11.32], [-1.61, -8.34, 11.32], [-1.56, -11.27, 11.32], [0.74, -9.85, 11.32], [2.43, -7.01, 12.43], [0.0, -11.22, 12.43], [1.61, -5.69, 13.55], [3.99, -6.96, 13.55], [1.69, -8.39, 13.55], [-0.82, -9.9, 13.55], [-0.87, -6.96, 13.55], [-3.17, -8.39, 13.55], [2.43, -9.82, 14.69], [-2.43, -9.82, 14.69], [-4.04, -9.74, 15.82], [3.3, -8.46, 15.82], [-1.69, -11.25, 15.82], [0.82, -9.74, 15.82], [-1.56, -8.46, 15.82], [0.74, -7.04, 15.82], [-2.43, -12.62, 16.94], [0.0, -8.42, 16.94], [-3.24, -11.28, 18.03], [-3.3, -8.38, 18.05], [1.68, -5.58, 18.05], [-0.83, -7.1, 18.09], [1.55, -8.39, 18.06], [-0.74, -9.77, 18.07], [2.46, -7.03, 19.17], [-0.04, -11.23, 19.2], [-1.64, -11.16, 20.28], [3.21, -5.64, 20.31], [-1.64, -8.4, 20.41], [0.86, -7.08, 20.38], [0.86, -9.82, 20.42], [3.26, -8.4, 20.32], [-2.55, -9.88, 21.46], [2.57, -9.73, 21.54], [-3.27, -8.58, 22.6], [-0.97, -9.81, 22.55], [4.02, -6.99, 22.54], [1.59, -8.45, 22.67], [1.63, -5.51, 22.62], [-0.64, -6.93, 22.62], [-0.02, -8.43, 21.57], [-2.39, -6.98, 7.71], [-1.55, -2.66, 6.78], [-1.44, -5.64, 6.75], [0.85, -4.22, 6.84], [-4.11, -6.98, 6.79], [0.79, -1.5, 6.8], [-4.26, -4.33, 6.73], [0.13, -5.56, 7.86], [-4.99, -5.69, 7.86], [-0.82, -4.3, 9.04], [-0.8, -1.36, 9.05], [-3.24, -2.84, 8.92], [-5.69, -4.19, 8.93], [-3.27, -5.65, 8.93], [-5.66, -7.0, 9.07], [-2.39, -4.2, 10.18], [2.4, -4.22, 10.22], [0.82, -4.13, 11.32], [-1.56, -2.85, 11.32], [0.74, -1.43, 11.32], [-4.04, -4.13, 11.32], [-3.99, -7.06, 11.32], [-1.69, -5.64, 11.32], [0.0, -2.81, 12.43], [-2.43, -7.01, 12.43], [-0.82, -1.48, 13.55], [1.56, -2.76, 13.55], [-0.74, -4.18, 13.55], [-3.25, -5.69, 13.55], [-3.3, -2.76, 13.55], [-5.59, -4.18, 13.55], [0.0, -5.61, 14.69], [-4.86, -5.61, 14.69], [-6.47, -5.53, 15.82], [0.87, -4.26, 15.82], [-4.12, -7.04, 15.82], [-1.61, -5.53, 15.82], [-3.99, -4.26, 15.82], [-1.69, -2.84, 15.82], [-4.86, -8.42, 16.94], [-2.43, -4.21, 16.94], [-5.65, -7.07, 18.03], [-5.73, -4.18, 18.06], [-0.74, -1.38, 18.05], [-3.26, -2.9, 18.09], [-0.87, -4.17, 18.07], [-3.17, -5.56, 18.08], [0.06, -2.81, 19.17], [-2.48, -7.01, 19.21], [-4.06, -6.91, 20.36], [0.8, -1.46, 20.39], [-4.09, -4.19, 20.46], [-1.57, -2.85, 20.36], [-1.58, -5.59, 20.42], [0.84, -4.19, 20.32], [-4.97, -5.66, 21.56], [0.14, -5.52, 21.52], [-5.71, -4.37, 22.69], [-3.38, -5.55, 22.63], [-5.66, -6.98, 22.65], [-0.83, -4.19, 22.63], [-0.83, -1.29, 22.6], [-3.07, -2.67, 22.56], [-2.44, -4.22, 21.58], [2.47, -15.4, 7.71], [3.31, -11.08, 6.78], [3.41, -14.05, 6.75], [5.71, -12.64, 6.84], [0.75, -15.39, 6.79], [5.65, -9.91, 6.8], [0.6, -12.75, 6.73], [-2.3, -1.35, 7.86], [-0.14, -14.1, 7.86], [4.04, -12.72, 9.04], [4.06, -9.78, 9.05], [1.62, -11.26, 8.92], [-0.83, -12.61, 8.93], [1.59, -14.06, 8.93], [-0.8, -15.42, 9.07], [2.47, -12.62, 10.18], [7.26, -12.63, 10.22], [5.68, -12.54, 11.32], [3.3, -11.27, 11.32], [5.59, -9.85, 11.32], [0.82, -12.54, 11.32], [0.87, -15.48, 11.32], [3.17, -14.06, 11.32], [4.86, -11.22, 12.43], [2.43, -15.43, 12.43], [4.04, -9.9, 13.55], [6.42, -11.17, 13.55], [4.12, -12.59, 13.55], [1.61, -14.11, 13.55], [1.56, -11.17, 13.55], [-0.74, -12.59, 13.55], [4.86, -14.03, 14.69], [0.0, -14.03, 14.69], [-1.61, -13.95, 15.82], [5.73, -12.67, 15.82], [0.74, -15.46, 15.82], [3.25, -13.95, 15.82], [0.87, -12.67, 15.82], [3.17, -11.25, 15.82], [0.0, -16.83, 16.94], [2.43, -12.62, 16.94], [-0.8, -15.48, 18.03], [-0.87, -12.6, 18.05], [4.11, -9.79, 18.05], [1.61, -11.31, 18.09], [3.99, -12.58, 18.06], [1.69, -13.98, 18.07], [4.9, -11.21, 19.16], [2.37, -15.44, 19.2], [0.79, -15.35, 20.34], [5.64, -9.86, 20.37], [0.77, -12.61, 20.43], [3.29, -11.27, 20.38], [3.27, -14.0, 20.36], [5.72, -12.61, 20.26], [-0.12, -14.08, 21.52], [5.0, -13.94, 21.44], [-0.86, -12.76, 22.62], [1.5, -13.99, 22.58], [6.47, -11.2, 22.59], [4.08, -12.64, 22.55], [4.04, -9.71, 22.67], [1.82, -11.15, 22.64], [2.41, -12.63, 21.55], [0.03, -1.38, 36.58], [-2.4, -5.59, 34.79], [-4.84, -5.58, 32.08], [0.02, -1.37, 30.55], [1.23, -16.09, 28.73], [-4.84, -5.6, 26.72], [0.04, -1.38, 25.19], [-3.62, -7.69, 36.58], [1.24, -7.69, 34.79], [-1.19, -7.68, 32.08], [-3.62, -7.68, 30.55], [-2.41, -5.57, 28.73], [-1.21, -7.67, 26.73], [-3.63, -7.65, 25.2], [-3.62, -3.49, 36.58], [1.24, -3.49, 34.79], [-1.19, -3.47, 32.08], [-3.62, -3.47, 30.55], [4.88, -13.99, 28.74], [-1.19, -3.46, 26.73], [-3.65, -3.48, 25.27], [0.03, -5.59, 36.58], [-2.4, -9.8, 34.79], [2.45, -5.58, 32.08], [0.02, -5.58, 30.55], [1.23, -3.48, 28.73], [2.47, -5.57, 26.69], [0.02, -5.56, 25.27], [3.67, -7.69, 36.58], [1.24, -11.9, 34.79], [-1.19, -11.89, 32.08], [3.67, -7.68, 30.55], [-2.41, -9.78, 28.73], [-1.21, -11.89, 26.71], [3.65, -7.7, 25.2], [0.03, -14.01, 36.58], [4.89, -14.01, 34.79], [2.45, -13.99, 32.08], [0.02, -13.99, 30.55], [1.23, -11.89, 28.73], [2.44, -13.98, 26.75], [0.02, -13.99, 25.26], [0.03, -9.8, 36.58], [4.89, -9.8, 34.79], [2.45, -9.78, 32.08], [0.02, -9.78, 30.55], [1.23, -7.66, 28.72], [2.46, -9.76, 26.75], [0.04, -9.78, 25.27], [3.67, -11.9, 36.58], [1.24, -16.11, 34.79], [6.1, -11.89, 32.08], [3.67, -11.89, 30.55], [4.89, -9.78, 28.73], [6.11, -11.9, 26.71], [3.65, -11.86, 25.27]], "largest_force_eV_per_A": 0.07}, "notes_on_the_results": {"warnings": ["Alone, the slab of MgPdF₆ has states deep in its gap, as a face that isn't fully reconstructed does. Its bare levels, the dipole and the work may therefore be far from a real surface's, and so may the line-up where the crystals hardly bond.", "Bi₄Se₃ has few states at its Fermi level, which its faces, strain or doping can therefore move, and it's calculated without spin–orbit coupling.", "The joined cell has rearranged, moving an atom of Mg in MgPdF₆ by 2.2 Å, and another search could end elsewhere.", "Alone, the slab of MgPdF₆ has rearranged, moving an atom of Mg by 2.0 Å, much as in the joined cell. Its bare levels are that slab's, and the work is measured against it."]}, "run_times": ["structure search with the learned potential PET-MAD and D3 (248 atoms): 982 s on 16 vCPUs (AMD EPYC).", "r²SCAN+rVV10 potentials and edges of a bulk crystal in our DFT code (8 atoms): 14 s on 16 vCPUs (Intel Xeon).", "HSE06 band edges of a bulk crystal in our DFT code (8 atoms): 21 s on 16 vCPUs (Intel Xeon).", "r²SCAN+rVV10 relaxation of a slab in our DFT code, 3 runs (56 to 248 atoms): 90 to 1,409 s each on 16 vCPUs (Intel Xeon).", "r²SCAN+rVV10 single point of a slab in our DFT code (248 atoms): 885 s on 60 vCPUs (Intel Xeon).", "r²SCAN+rVV10 single point of a slab in our DFT code, 2 runs (56 to 192 atoms): 122 to 264 s each on 16 vCPUs (AMD EPYC, Intel Xeon)."]}